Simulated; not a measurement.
{"title": "Diffusion of Ir through hexagonal NbN, as an interstitial", "series": ["Guests in hexagonal NbN, between the sites", "Ir in conducting nitrides, between the sites"], "method": "Plane-wave PAW DFT in our DFT code, in a neutral periodic cell of the ideal crystal, of fixed size, at 0 K, with no zero-point energy or spin–orbit coupling. The learned potential PET-OMat-S 1.0 proposed starting structures, and gives none of the values. r²SCAN relaxed them with quicker settings: a 2×2×2 k-mesh, a smearing of 0.2 eV, coarser grids, larger cores for a host's late metals, and plane waves that fade out around 390 eV. r²SCAN's energies are single points at those structures, on a 6×6×6 mesh (interpolated from a coarser one) with that cutoff at 570 eV and a search for lower electronic and magnetic states, and are extrapolated from a smearing of 0.1 eV to none. PBEsol, RPBE and optB86b-vdW gave single points on the coarse mesh, with spin only where r²SCAN has moments and with those structures stretched to each one's own lattice, and take r²SCAN's correction for the mesh.", "search": "The potential found 11 forms and tried 97 paths between them. r²SCAN then made 23 relaxations, screened the saddles that could matter by single points, and made 22 climbing-image elastic bands, from bent starts. No saddle's vibrations were calculated. The search lets the guest push out a host atom that stays near, but adds no other defect to the ideal crystal. This is diffusion through the perfect lattice, while in a real film grain boundaries are often much faster.", "definitions": "The migration barrier is the highest saddle of the lowest path found on which the guest can travel without end, over the defect's lowest form. The highest saddle over the guest's own element is the solution energy plus the barrier. The guest comes from face-centred cubic Ir. A relaxation volume is by how much the defect would swell the crystal at a fixed shape (which the bulk modulus also assumes), and directions are on the conventional cell's three axes.", "known_errors": "Interstitials' barriers in compounds haven't been checked against measurements. In tests, a final mesh 1.6 times as dense moved 9 barriers by 0.01 eV on average (0.4% of their size, and 0.03 eV at most), and 21 vacancies' formation energies by 0.03 eV on average (1.4% of their size, and 0.13 eV at most). Cells of twice the size moved 14 barriers by 0.09 eV on average (3.0% of their size, and 0.39 eV at most), and 12 vacancies' formation energies by 0.07 eV on average (2.3% of their size, and 0.29 eV at most). VASP in our DFT code's place moved 7 barriers by 0.01 eV on average (0.3% of their size, and 0.02 eV at most), and 4 vacancies' formation energies by 0.01 eV on average (0.3% of their size, and 0.02 eV at most). The search can miss a lower path or form. Of 53 routes that a test searched again, twice as hard and with other potentials, 4 ended with a saddle or a resting form over 0.1 eV lower, and 2 with one that much higher, by up to 23% of the barrier. ", "host": {"name": "hexagonal NbN", "structure": "WC type", "space_group": "P-6m2 (187)", "r²SCAN lattice constants, Å": [2.953, 2.953, 2.876], "r²SCAN bulk modulus, GPa": 332, "supercell": "128 sites, at least 11.5 Å from their images", "formation energy, eV per atom": {"r²SCAN": -1.33, "PBEsol": -1.33, "RPBE": -0.95, "optB86b-vdW": -1.34}, "r²SCAN mean Bader charges, e": {"Nb": 1.59, "N": -1.59}, "r²SCAN chemical potentials, in eV from the pure elements'": {"Nb-rich": {"Nb": 0.0, "N": -2.66}, "N-rich": {"Nb": -2.66, "N": 0.0}}}, "values": {"migration barrier, eV": {"r²SCAN": 2.0, "PBEsol": 1.86, "RPBE": 1.79, "optB86b-vdW": 1.83}, "solution energy, eV": {"r²SCAN": 11.23, "PBEsol": 11.38, "RPBE": 10.67, "optB86b-vdW": 11.18}, "highest saddle over the guest's own element, eV": {"r²SCAN": 13.22, "PBEsol": 13.25, "RPBE": 12.46, "optB86b-vdW": 13.01}, "directions": "That barrier is for travel within the (0 0 1) plane or any equivalent.", "migration barrier in all three dimensions (an upper bound), eV": {"r²SCAN": 2.99, "PBEsol": 2.81, "RPBE": 2.67, "optB86b-vdW": 2.8}, "agreement": "r²SCAN, PBEsol, RPBE and optB86b-vdW put the migration barrier from 1.79 to 2.00 eV, a spread of 10% of r²SCAN's value."}, "rates": {"about": "Each is log₁₀ of a rate in s⁻¹, as ν exp(−E/kT) with that functional's energy. ν is 3.9 THz, the frequency in a sine-shaped well of the limiting hop's r²SCAN height, length and mass. That leaves out the entropy and the number of equivalent hops, which can add two or more decades, and an error of 0.1 eV is 0.75 decades at 400 °C.", "one interstitial's passages over the highest saddle": {"100 °C": {"r²SCAN": -14.4, "PBEsol": -12.6, "RPBE": -11.6, "optB86b-vdW": -12.1}, "400 °C": {"r²SCAN": -2.3, "PBEsol": -1.4, "RPBE": -0.8, "optB86b-vdW": -1.1}, "800 °C": {"r²SCAN": 3.2, "PBEsol": 3.8, "RPBE": 4.2, "optB86b-vdW": 4.0}}}, "the lowest form, in r²SCAN": {"form": "The guest lies off the sites, 1.47 Å from the nearest.", "guest's nearest atoms' distances, Å": {"N": [1.92, 2.02, 2.15], "Nb": [2.33, 2.33, 2.47, 2.47]}, "guest's Bader charge, e": -0.58, "guest's Bader volume, Å³": 14.5, "guest's moment, μB": 0.0, "relaxation volume, Å³": 25.6, "atoms around the guest (x y z from it, Å)": "N 1.17 1.52 0.00; N -0.50 -1.96 0.00; N -1.96 0.88 0.00; Nb 1.31 -1.08 1.60; Nb 1.31 -1.08 -1.60; Nb -0.27 1.94 -1.51; Nb -0.27 1.94 1.51; Nb -1.89 -0.90 -1.47; Nb -1.89 -0.90 1.47; N 2.68 -1.76 0.00; N 1.21 0.89 -2.90; N 1.21 0.89 2.91; N -0.31 -1.73 -2.91; N -0.31 -1.73 2.91"}, "the highest saddle, in r²SCAN": {"on a hop in which": "an atom of N moves 1.8 Å and the guest moves 1.72 Å", "guest's nearest atoms' distances, Å": {"N": [1.98, 2.14, 2.52], "Nb": [2.24, 2.35, 2.43, 2.51]}, "guest's Bader charge, e": -0.67, "guest's Bader volume, Å³": 15.7, "guest's moment, μB": 0.0, "relaxation volume, Å³": 25.6, "atoms around the guest (x y z from it, Å)": "N 1.90 -0.37 0.44; N -2.11 0.31 -0.24; Nb -0.73 1.48 1.51; Nb -0.69 1.31 -1.83; Nb 0.87 -1.83 1.35; Nb 0.95 -1.57 -1.71; N -0.61 -2.44 -0.21; Nb -2.09 -1.40 1.23; Nb 2.31 1.31 1.31; Nb -2.06 -1.42 -1.65; N 0.86 0.45 2.85; N -0.64 2.96 -0.17; Nb 2.34 1.12 -1.61; N 0.88 0.32 -3.11; N -2.11 0.35 2.72; N 2.39 -2.49 -0.30"}, "path": {"about": "Energies here are r²SCAN's with the quicker settings, over form A, which is the lowest with the final ones. These hops can be repeated without end, and each round advances the guest by 2.56 Å along [1 2 0] on average.", "forms": {"A": {"energy, eV": 0.0, "form": "The guest lies off the sites, 1.47 Å from the nearest."}, "B": {"energy, eV": 0.48, "form": "The guest is on a site of N, 0.04 Å from its centre. An atom of N (2.0 Å from the guest) lies off the sites, 1.89 Å from an atom of Nb."}}, "hops": [{"from": "A", "to": "B", "in which": "an atom of N moves 1.8 Å and the guest moves 1.72 Å", "top, eV": 1.98}, {"from": "B", "to": "A", "in which": "an atom of N moves 1.8 Å and the guest moves 1.72 Å", "top, eV": 1.98}, {"from": "A", "to": "A", "in which": "an atom of N moves 0.77 Å", "top, eV": 0.2}]}, "run_times": ["r²SCAN relaxation of the perfect supercell, in our DFT code (128 atoms): 78 s on 16 vCPUs (AMD EPYC).", "r²SCAN single points at the full cutoff, on the fine mesh with a search for lower electronic states, and on the coarse mesh, in our DFT code, 4 runs (128 to 129 atoms): 37 to 46 s each on one H100.", "single points in PBEsol, RPBE, optB86b-vdW, in our DFT code, 2 runs (128 to 129 atoms): 16 to 20 s each on one H100.", "relaxations of a reference crystal or molecule in each functional, in our DFT code, 8 runs (1 to 2 atoms): 7 to 24 s each on 8 vCPUs (AMD EPYC).", "a search for forms and paths with the learned potential PET-OMat-S 1.0, which only proposes structures (129 atoms): 1,349 s on 8 vCPUs (Intel Xeon).", "a stretch of the search for the lowest path, which is many r²SCAN relaxations and elastic bands, in our DFT code (129 atoms): 653 s on one H100."]}